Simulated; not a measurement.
{"property": "segregation of a dopant, solute or vacancy to a planar fault", "host": "GaAs", "host_structure": "zinc-blende", "fault": "extrinsic stacking fault on (1 1 1)", "guest": "interstitial Cu, at a charge of +1", "series": ["Interstitials at the extrinsic stacking fault on (1 1 1) in zinc-blende GaAs"], "definition": "A segregation energy is that of the cell with the guest at a site, less that with it at the reference, 9.5 Å from the fault's middle. A negative one means that the fault binds the guest. The cell has a uniform background of opposite charge, and no free carriers. The record is for this charge alone, which needn't be the stable one. The fault is polar: in r²SCAN an electron's potential energy steps by +0.003 eV across it, as the height rises towards the cation face. So a positive guest lies 0.003 eV higher anywhere below the fault, until free carriers screen the step. Its energies are shifted to count from the crystal on the other side, with the repeated cell's own field taken out. Every method takes r²SCAN's step, so they agree more than they otherwise would. ", "method": "r²SCAN in VASP 6.6.1, with plane waves and PAW, in a fixed periodic cell of 168 sites, in which the faults lie 23 Å apart and the guest 13.9 Å from its images. The learned potential PET-MAD, which knows no charge, relaxed 28 starts, in the empty spheres and bonds near the fault and far from it. r²SCAN relaxed every atom from 20 starts, among them the potential's lowest forms, shaken and without symmetry. It took the PAW files As, Ga and Cu, and our own optimiser moved the atoms. Any Bader charges are critic2's, on VASP's grid, and any moments are within the PAW spheres. The plane waves had a cutoff of 370 eV, with Gaussian smearing of 0.01 eV, and energies are taken to zero width. The k-mesh was 2×2×1, shifted off Γ. Each final structure was run with and without spin, unless it had closed shells and a gap of over 0.4 eV, and the lower state kept. HSE06 and PBEsol repeated the main sites as single points on r²SCAN's structures, at 370 and 370 eV. The structures were scaled by 1.002 for PBEsol, which brings the pure host to that functional's own volume. HSE06 began from r²SCAN's spin, at the one k-point (¼, ¼, ¼) and with a coarser grid for the orbitals, and its energies add r²SCAN's change from those to its own mesh and grid. There is no spin–orbit coupling, and no vibration or temperature. Neighbours are listed out to 3.00 Å, or to 1.22 times the nearest one's distance if that is more. The clean fault's and the perfect crystal's values are from smaller cells, with their own meshes and cutoffs. VASP's warning BRMIX is harmless where it comes from starting a charged cell with neutral atoms' densities.", "known_errors": "No segregation energy has been checked against a measurement. Wider or longer cells moved ten guests' energies by 0.003 eV (3%) on average, and at most by 0.019. A search with about three times the starts, and harder shakes, changed one of 32 cases drawn at random by over 0.01 eV: an interstitial H, by 0.08. None of those guests had a lone pair. Any checks and tests that are quoted were made in another program, our DFT code, on like cells. On 33 cases in semiconductors, the two programs' segregation energies differed on average by 0.005 eV (2%) in r²SCAN and 0.004 (2%) in HSE06, and at most by 0.04 of 1.5 eV.", "segregation_energy_on_the_lowest_site_found_in_or_beside_the_fault_eV": {"r2SCAN": -0.051, "HSE06": 0.035, "PBEsol": 0.0}, "agreement": "The methods disagree on the sign. They span 0.086, or 300% of their mean size.", "sites": [{"height_ang": 0.09, "segregation_energy_eV": {"r2SCAN": -0.025}, "r2SCAN": {"neighbours_ang": "3 As at 2.406, 2 Ga at 2.519, 1 Ga at 2.527", "bader_charge_e": 0.2, "gap_on_a_mesh_that_misses_the_band_edges_eV": 1.64}}, {"height_ang": -0.39, "segregation_energy_eV": {"r2SCAN": 0.187}, "r2SCAN": {"neighbours_ang": "1 Ga at 2.531, 1 Ga at 2.539, 1 Ga at 2.550, 1 Ga at 2.599, 2 As at 2.797, 1 As at 2.809, 1 As at 2.881, 2 As at 2.895", "bader_charge_e": 0.3, "gap_on_a_mesh_that_misses_the_band_edges_eV": 1.49}}, {"height_ang": 0.4, "segregation_energy_eV": {"r2SCAN": -0.032}, "r2SCAN": {"neighbours_ang": "2 As at 2.498, 1 As at 2.504, 1 As at 2.514, 1 Ga at 2.866, 1 Ga at 2.871, 2 Ga at 2.884, 2 Ga at 2.899", "bader_charge_e": 0.3, "gap_on_a_mesh_that_misses_the_band_edges_eV": 1.54}}, {"height_ang": 1.38, "segregation_energy_eV": {"r2SCAN": -0.025}, "r2SCAN": {"neighbours_ang": "3 As at 2.406, 3 Ga at 2.518", "bader_charge_e": 0.2, "gap_on_a_mesh_that_misses_the_band_edges_eV": 1.63}}, {"height_ang": -1.79, "segregation_energy_eV": {"r2SCAN": -0.051, "HSE06": 0.035, "PBEsol": 0.0}, "r2SCAN": {"neighbours_ang": "3 As at 2.408, 3 Ga at 2.502", "bader_charge_e": 0.2, "gap_on_a_mesh_that_misses_the_band_edges_eV": 1.61}}, {"height_ang": -3.27, "segregation_energy_eV": {"r2SCAN": 0.002}, "r2SCAN": {"neighbours_ang": "1 As at 2.376, 1 Ga at 2.414, 2 As at 2.424, 1 Ga at 2.493, 1 Ga at 2.500", "bader_charge_e": 0.2, "gap_on_a_mesh_that_misses_the_band_edges_eV": 1.62}}, {"height_ang": 4.77, "segregation_energy_eV": {"r2SCAN": -0.049}, "r2SCAN": {"neighbours_ang": "2 As at 2.405, 1 As at 2.411, 2 Ga at 2.501, 1 Ga at 2.506", "bader_charge_e": 0.2, "gap_on_a_mesh_that_misses_the_band_edges_eV": 1.56}}, {"height_ang": -5.09, "segregation_energy_eV": {"r2SCAN": -0.016}, "r2SCAN": {"neighbours_ang": "2 As at 2.409, 1 As at 2.412, 2 Ga at 2.502, 1 Ga at 2.507", "bader_charge_e": 0.2, "gap_on_a_mesh_that_misses_the_band_edges_eV": 1.59}}, {"height_ang": -9.46, "role": "the reference", "stands_at_eV": 0.003, "r2SCAN": {"neighbours_ang": "1 As at 2.491, 1 As at 2.502, 1 As at 2.508, 1 As at 2.515, 1 Ga at 2.861, 1 Ga at 2.867, 1 Ga at 2.878, 1 Ga at 2.888, 1 Ga at 2.898, 1 Ga at 2.904", "bader_charge_e": 0.3, "gap_on_a_mesh_that_misses_the_band_edges_eV": 1.51}}, {"height_ang": 9.94, "segregation_energy_eV": {"r2SCAN": 0.008}, "r2SCAN": {"neighbours_ang": "3 As at 2.406, 3 Ga at 2.525", "bader_charge_e": 0.2, "gap_on_a_mesh_that_misses_the_band_edges_eV": 1.61}}, {"height_ang": -10.3, "segregation_energy_eV": {"r2SCAN": 0.23}, "r2SCAN": {"neighbours_ang": "1 Ga at 2.499, 1 Ga at 2.554, 2 Ga at 2.583, 1 As at 2.769, 1 As at 2.803, 1 As at 2.808, 2 As at 2.886, 1 As at 2.925", "bader_charge_e": 0.3, "gap_on_a_mesh_that_misses_the_band_edges_eV": 1.45}}], "clean_fault_r2SCAN": {"energy_mJ_per_m2": 49.5, "expansion_along_the_normal_ang": 0.04, "volume_for_each_site_ang3": 22.85}, "perfect_crystal_r2SCAN": {"space_group": "F-43m (216)", "unstrained_cell_to_which_the_indices_refer": {"a_ang": 5.672, "b_ang": 5.672, "c_ang": 5.672, "alpha": 90.0, "beta": 90.0, "gamma": 90.0}, "bulk_modulus_at_fixed_shape_and_sites_GPa": 74, "unstrained_gap_on_its_own_denser_mesh_eV": 0.98}, "structures_r2SCAN": {"about": "The atoms are those nearest the guest, in Å from it, with z along the fault's normal.", "cell_ang": [[12.032, -6.947, 0.0], [0.0, 13.893, 0.0], [0.0, 0.0, 22.962]], "at_a_height_of_-1.79_ang": ["Cu 0.000 0.000 0.000", "As 2.070 1.194 -0.290", "As 0.000 -2.391 -0.288", "As -2.071 1.195 -0.289", "Ga -0.001 2.430 0.594", "Ga -2.104 -1.215 0.594", "Ga 2.104 -1.216 0.593", "Ga 0.000 -2.327 -2.770", "Ga -2.016 1.164 -2.771", "Ga 2.016 1.164 -2.772", "As 0.000 2.327 3.033", "As -2.016 -1.166 3.033", "As 2.017 -1.166 3.033", "Ga 0.000 -0.002 3.834", "As -2.006 -1.158 -3.565", "As 2.005 -1.158 -3.566", "As -0.001 2.316 -3.566"], "at_the_reference": ["Cu 0.000 0.000 0.000", "As 0.008 -0.011 -2.491", "As 0.008 2.350 0.859", "As -2.035 -1.189 0.859", "As 2.045 -1.187 0.857", "Ga 0.008 2.342 -1.643", "Ga -2.029 -1.187 -1.643", "Ga 2.044 -1.186 -1.644", "Ga -2.028 1.167 1.693", "Ga 2.043 1.167 1.692", "Ga 0.006 -2.361 1.692"]}, "run_times": ["r²SCAN relaxation of the perfect crystal, in VASP (2 atoms): 119 s on 16 vCPUs (AMD EPYC).", "r²SCAN relaxation of a fault, with single points of it and of the perfect crystal, in VASP, 2 runs (14 to 32 atoms): 444 to 1,032 s each on 32 vCPUs (AMD EPYC).", "a search of a guest's sites and forms on the learned potential PET-MAD (168 atoms): 193 s on 16 vCPUs (AMD EPYC).", "r²SCAN runs of the wide cell without a guest, in VASP, 2 runs (168 atoms): 408 to 2,397 s each on 32 vCPUs (AMD EPYC).", "r²SCAN relaxation and single point of a guest at one site, in VASP, 20 runs (169 atoms): 1,666 to 10,004 s each on 32 vCPUs (AMD EPYC, Intel Xeon).", "HSE06 single points on r²SCAN's structures, in VASP, 2 runs (169 atoms): 2,131 to 3,023 s each on 32 vCPUs (AMD EPYC).", "PBEsol search for the perfect crystal's volume, in VASP (2 atoms): 22 s on 16 vCPUs (Intel Xeon).", "PBEsol single points on r²SCAN's structures, in VASP, 2 runs (169 atoms): 385 to 412 s each on 32 vCPUs (AMD EPYC)."]}